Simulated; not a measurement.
{"material": "P6₃/mmc Ru(0001) on I4/mmm SrO₂(001)", "family": "metals on semiconductors and insulators", "design": {"substrate": "SrO2", "film": "Ru", "fit": 1}, "method": "One abrupt interface between two stoichiometric slabs in vacuum, at 0 K, with the film strained to the substrate. Indices are on the axes of each space group's standard setting. Each crystal was relaxed beforehand in r²SCAN+rVV10 in VASP. The learned potential PET-MAD ranked its faces and endings, and with D3 chose the arrangement, and but for magnetic metals and some other magnets set the film's thinning and inner displacements and each slab's far face, which DFT holds as they are. r²SCAN+rVV10 in our DFT code (PAW, 480 eV, dipole correction) relaxed up to 6 Å on each side of the interface, and the same atoms of each slab alone, for up to three pairs of endings. The values are those of the pair with the highest work of separation less the cost of its two cuts, which is the potential's less what the bare slabs gain in DFT. Band edges are those of the unstrained bulk crystals in HSE06, plus any spin–orbit shift from r²SCAN in VASP, lined up by the atoms' potentials in each slab's middle, and followed to the interface along any field there.", "check_against_measurements": {"summary": "The barriers were compared with published measurements on 249 pairs, whatever face was measured and with a pair's two barriers related by its measured gap, and were 0.45 eV off for electrons and 0.53 for holes (root mean square), with the largest misses on wide gaps. Their differences between two substrates under one metal beat predicting none, though for electrons only narrowly without the gaps of over 5 eV, but those between two metals on one substrate didn't: they were 0.44 eV off against 0.38, though 70% of those measured at 0.2 eV or more had the right sign. The works were compared with those of 62 pairs, mostly from liquid drops on ceramics or glass and then raised by 28% (the median by which the solid metals' calculated surface energies exceed their liquids' measured surface tensions), and were 0.76 J/m² too high on average, most of all on nitrides, SiC and diamond, and their differences were worse than predicting none (1.04 against 0.54 J/m²). The dipole is unchecked. Where two metals' barriers were calculated to differ by 0.65 eV or more, the measured difference was typically a third of that, so a ranking of metals is the calculation's, and may not hold in real contacts. The 25 electron barriers that were calculated at 0.6 eV or less, with 1.5 eV or more for holes, were 0.5 eV too low on average. About a fifth of the library was added after this comparison: most of its magnets, ordered alloys and semimetals, every crystal of over 24 atoms, and those with Pr, Nd or a noble gas. Eleven electron barriers with those metals, seven of them Cr's, were then 0.77 eV off, or 0.43 without Cr on BN, which was 2.2 eV too low. Three more were stopped unfinished.", "properties": {"electron barrier": {"bar": "missed, with an error in a change of substrate of 0.63 eV, against a bar of 0.40 and 1.31 for predicting no change", "least_change_taken_as_resolved": "0.65 eV"}, "hole barrier": {"bar": "missed, with an error in a change of substrate of 0.80 eV, against a bar of 0.40 and 1.71 for predicting no change", "least_change_taken_as_resolved": "0.8 eV"}}, "failed": {"a barrier's change between two metals on one substrate": "an error of 0.44 eV, against a bar of 0.40 and 0.38 for predicting no change", "work of separation": "an error in a change of 1.04 J/m², against a bar of 0.45 and 0.54 for predicting no change"}}, "known_limit": "Against measurements of liquid metals on crystals with a gap, this method's works of separation did worse than predicting no change. They are those of ideal, clean faces, and can be many times the measured ones, above all on diamond, SiC and nitrides. Our DFT code often warns that a k-mesh, which is shifted off Γ, lacks the crystal's symmetry. For 107 bulk crystals with that warning, the HSE06 gaps were within 0.1 eV of VASP's. Its effect on the slabs is untested.", "warnings": ["Nothing tests how far the two crystals would react in time, or whether this interface could be grown. Other faces, endings or oxygen contents can give very different values."], "caution": "Some of these results are doubtful; see the notes after them.", "substrate": {"formula": "SrO2", "space_group": "I4/mmm", "lattice_lengths_A": [3.532, 3.532, 6.64], "face": "(001)", "cells_in_the_ending": 1, "outer_planes_before_relaxing": "O, Sr at 0.7 Å, O at 1.5 Å", "on_the_relaxed_bare_face": "each element's outermost atom lies at a depth of 0.0 Å for O and 0.8 Å for Sr", "hse06_gap_eV": 4.7, "r2scan_rvv10_gap_without_spin_orbit_coupling_eV": 3.46, "spin_orbit_coupling_included": true, "bare_ionisation_energy_eV": 5.97, "bare_electron_affinity_eV": 1.27}, "film": {"formula": "Ru", "space_group": "P6_3/mmc", "lattice_lengths_A": [2.699, 2.699, 4.267], "face": "(0001)", "cells_in_the_ending": 1, "outer_planes_before_relaxing": "Ru, Ru at 2.1 Å", "note": "The lattice lengths are the unstrained crystal's, and the bare levels the strained film's.", "bare_work_function_eV": 5.11}, "fit": "12 cells of Ru(0001) on 6 of SrO₂(001), with [11-20] along [120], in 74.8 Å² and 180 atoms; the film is strained by +2.9% and −3.9% in the plane and +0.5% along its normal", "values": {"electron_barrier_eV": 3.89, "hole_barrier_eV": 0.82, "work_of_separation_J_per_m2": 3.44, "shortest_distance_across_A": 1.95, "interface_dipole_eV": -0.04}, "standard_errors": {"electron_barrier_eV": 0.2, "hole_barrier_eV": 0.2, "interface_dipole_eV": 0.2}, "definitions": {"electron_barrier_eV": "The substrate's conduction edge less the Fermi level.", "hole_barrier_eV": "The Fermi level less the substrate's valence edge.", "work_of_separation_J_per_m2": "The energy to part the interface into two relaxed slabs, with the film still strained.", "shortest_distance_across_A": "The shortest distance between an atom of the substrate and one of the film.", "interface_dipole_eV": "How far joining raises the film's levels against the substrate's, from where a common vacuum level puts them.", "standard_errors": "Rough allowances for tied endings, a field in a slab, charge in r²SCAN's bands or a semimetal's gap on the k-mesh. They aren't statistical, and leave out the method's own error."}, "search": ["the learned potential PET-MAD, with D3's dispersion, relaxed 32 placings, and has a work of separation of 3.42 J/m² for this one", "SrO₂ ends, before relaxing and in one cell of its face, in O, Sr at 0.7 Å, O at 1.5 Å", "Ru ends, before relaxing and in one cell of its face, in Ru, Ru at 2.1 Å"], "other_endings": [], "bonding": "shortest distance across 1.95 Å (Ru–O, the film's atom first); contacts within 1.17 times their covalent radii and 0.7 Å of both atoms' shortest: Ru–O 24.1 per nm² at 1.95–2.08 Å", "structure": {"cell_A": [[3.532, 7.063, 0.0], [-7.063, 7.063, 0.0], [0.0, 0.0, 44.8]], "symbols": "O Sr O O Sr O O Sr O O Sr O O Sr O O Sr O O Sr O O Sr O O Sr O O Sr O O Sr O O Sr O O Sr O O Sr O O Sr O O Sr O O Sr O O Sr O O Sr O O Sr O O Sr O O Sr O O Sr O O Sr O O Sr O O Sr O O Sr O O Sr O O Sr O O Sr O O Sr O O Sr O O Sr O O Sr O O Sr O O Sr O Ru Ru Ru Ru Ru Ru Ru Ru Ru Ru Ru Ru Ru Ru Ru Ru Ru Ru Ru Ru Ru Ru Ru Ru Ru Ru Ru Ru Ru Ru Ru Ru Ru Ru Ru Ru Ru Ru Ru Ru Ru Ru Ru Ru Ru Ru Ru Ru Ru Ru Ru Ru Ru Ru Ru Ru Ru Ru Ru Ru Ru Ru Ru Ru Ru Ru Ru Ru Ru Ru Ru Ru", "substrate_atoms": 108, "positions_from_the_learned_potential_A": [[-0.0, 7.06, 6.73], [-1.77, 5.29, 7.53], [-0.0, 7.06, 8.24], [-1.78, 5.3, 10.08], [-0.0, 10.6, 10.83], [-1.77, 5.3, 11.57], [-3.53, 3.53, 13.4], [-1.77, 5.3, 14.14], [-3.53, 3.53, 14.89], [-1.77, 5.3, 16.72], [-3.53, 3.53, 17.46], [-1.77, 5.3, 18.21], [-3.53, 3.53, 20.04], [-1.77, 5.3, 20.93], [0.0, 10.59, 21.5], [-1.76, 5.28, 23.43], [-3.52, 3.54, 23.96], [-1.75, 3.48, 26.06], [-0.0, 10.59, 6.73], [-1.77, 8.82, 7.53], [-0.0, 10.59, 8.24], [-1.78, 8.83, 10.08], [-3.54, 7.06, 10.83], [-1.77, 8.83, 11.57], [-3.53, 7.06, 13.4], [-1.77, 8.83, 14.14], [-3.53, 7.06, 14.89], [-1.77, 8.83, 16.72], [-3.53, 7.06, 17.46], [-1.77, 8.83, 18.21], [-3.53, 7.06, 20.04], [-1.76, 8.84, 20.92], [-3.52, 7.1, 21.5], [-1.76, 8.86, 23.58], [-3.52, 7.05, 23.92], [-1.97, 6.63, 26.19], [-3.54, 7.06, 6.73], [-1.77, 12.35, 7.53], [-3.53, 7.06, 8.24], [-1.78, 12.37, 10.08], [-3.54, 10.6, 10.83], [-1.77, 12.36, 11.57], [-3.53, 10.6, 13.4], [-1.77, 12.36, 14.14], [-3.53, 10.6, 14.89], [-1.77, 12.36, 16.72], [-3.53, 10.6, 17.46], [-1.77, 12.36, 18.21], [-3.53, 10.6, 20.04], [-5.29, 5.3, 20.94], [-3.53, 10.59, 21.5], [-5.29, 5.32, 23.46], [-3.53, 10.62, 23.94], [-2.2, 11.23, 26.2], [-3.54, 10.59, 6.73], [-5.3, 8.82, 7.53], [-3.53, 10.59, 8.24], [-5.31, 8.83, 10.08], [3.53, 7.06, 10.83], [-5.3, 8.83, 11.57], [0.0, 0.0, 13.4], [-5.3, 8.83, 14.14], [0.0, 0.0, 14.89], [-5.3, 8.83, 16.72], [0.0, 0.0, 17.46], [-5.3, 8.83, 18.21], [0.0, 0.0, 20.04], [-5.3, 8.84, 20.92], [-7.04, 7.08, 21.5], [-5.31, 8.84, 23.62], [-7.06, 7.07, 23.95], [-4.69, 6.72, 26.26], [3.53, 7.06, 6.73], [1.76, 5.29, 7.53], [-3.53, 14.12, 8.24], [1.76, 5.3, 10.08], [-0.0, 3.53, 10.83], [1.77, 5.3, 11.57], [0.0, 3.53, 13.4], [1.77, 5.3, 14.14], [0.0, 3.53, 14.89], [1.77, 5.3, 16.72], [0.0, 3.53, 17.46], [1.77, 5.3, 18.21], [0.0, 3.53, 20.04], [1.77, 5.31, 20.94], [0.02, 3.53, 21.5], [1.77, 5.33, 23.46], [-0.01, 3.55, 23.95], [-4.91, 11.24, 26.18], [-0.0, 3.52, 6.73], [1.76, 8.82, 7.53], [-0.0, 3.53, 8.24], [1.76, 8.83, 10.08], [-0.0, 7.06, 10.83], [1.77, 8.83, 11.57], [0.0, 7.06, 13.4], [1.77, 8.83, 14.14], [0.0, 7.06, 14.89], [1.77, 8.83, 16.72], [0.0, 7.06, 17.46], [1.77, 8.83, 18.21], [0.0, 7.06, 20.04], [-1.76, 1.77, 20.94], [-0.0, 7.09, 21.49], [1.78, 8.8, 23.53], [-0.03, 7.06, 23.89], [0.73, 6.68, 26.29], [3.31, 6.64, 38.07], [-3.62, 12.15, 36.0], [-3.74, 13.71, 33.85], [-3.6, 12.15, 31.72], [-3.73, 13.7, 29.57], [-3.58, 12.1, 27.41], [-1.69, 1.93, 38.07], [1.98, 7.44, 36.0], [-1.68, 1.93, 33.85], [1.98, 7.44, 31.72], [-1.68, 1.93, 29.59], [2.04, 7.46, 27.5], [-3.16, 4.28, 38.07], [0.5, 9.79, 36.0], [-3.15, 4.29, 33.85], [0.51, 9.81, 31.73], [-3.13, 4.3, 29.55], [0.52, 9.82, 27.51], [-4.63, 6.64, 38.07], [-4.5, 5.09, 36.0], [-4.62, 6.64, 33.85], [-4.49, 5.09, 31.71], [-4.62, 6.65, 29.59], [-4.49, 5.07, 27.45], [2.13, 4.28, 38.07], [-4.79, 9.79, 36.0], [-4.92, 11.35, 33.85], [-4.79, 9.8, 31.74], [-4.9, 11.34, 29.58], [-4.83, 9.75, 27.49], [0.66, 6.64, 38.07], [0.8, 5.09, 36.0], [0.67, 6.64, 33.85], [0.81, 5.09, 31.72], [0.66, 6.65, 29.58], [0.86, 5.02, 27.45], [-0.81, 8.99, 38.07], [-0.67, 7.44, 36.0], [-0.8, 9.0, 33.85], [-0.66, 7.44, 31.73], [-0.81, 8.99, 29.61], [-0.71, 7.47, 27.46], [-2.28, 11.35, 38.07], [-2.14, 9.79, 36.0], [-2.27, 11.35, 33.85], [-2.14, 9.81, 31.74], [-2.25, 11.35, 29.58], [-2.11, 9.72, 27.48], [0.96, 1.93, 38.07], [-5.97, 7.44, 36.0], [-6.09, 9.0, 33.85], [-5.97, 7.44, 31.73], [-6.1, 8.99, 29.6], [-6.05, 7.51, 27.48], [-0.51, 4.28, 38.07], [-0.38, 2.73, 36.0], [-0.5, 4.29, 33.85], [-0.38, 2.74, 31.72], [-0.48, 4.3, 29.56], [-0.44, 2.75, 27.49], [-1.99, 6.64, 38.07], [-1.85, 5.09, 36.0], [-1.97, 6.64, 33.85], [-1.84, 5.09, 31.72], [-1.97, 6.66, 29.59], [-1.81, 4.99, 27.42], [-3.46, 8.99, 38.07], [-3.32, 7.44, 36.0], [-3.45, 9.0, 33.85], [-3.32, 7.45, 31.72], [-3.45, 9.0, 29.58], [-3.31, 7.47, 27.46]], "relaxed_positions_A": [[-0.0, 7.06, 6.73], [-1.77, 5.29, 7.53], [-0.0, 7.06, 8.24], [-1.78, 5.3, 10.08], [-0.0, 10.6, 10.83], [-1.77, 5.3, 11.57], [-3.53, 3.53, 13.4], [-1.77, 5.3, 14.14], [-3.53, 3.53, 14.89], [-1.77, 5.3, 16.72], [-3.53, 3.53, 17.46], [-1.77, 5.3, 18.21], [-3.53, 3.53, 20.04], [-1.77, 5.29, 20.89], [-0.0, 10.58, 21.5], [-1.77, 5.28, 23.43], [-3.51, 3.54, 23.92], [-1.73, 3.45, 26.04], [-0.0, 10.59, 6.73], [-1.77, 8.82, 7.53], [-0.0, 10.59, 8.24], [-1.78, 8.83, 10.08], [-3.54, 7.06, 10.83], [-1.77, 8.83, 11.57], [-3.53, 7.06, 13.4], [-1.77, 8.83, 14.14], [-3.53, 7.06, 14.89], [-1.77, 8.83, 16.72], [-3.53, 7.06, 17.46], [-1.77, 8.83, 18.21], [-3.53, 7.06, 20.04], [-1.77, 8.84, 20.89], [-3.53, 7.09, 21.5], [-1.76, 8.86, 23.57], [-3.52, 7.06, 23.91], [-1.98, 6.6, 26.19], [-3.54, 7.06, 6.73], [-1.77, 12.35, 7.53], [-3.53, 7.06, 8.24], [-1.78, 12.37, 10.08], [-3.54, 10.6, 10.83], [-1.77, 12.36, 11.57], [-3.53, 10.6, 13.4], [-1.77, 12.36, 14.14], [-3.53, 10.6, 14.89], [-1.77, 12.36, 16.72], [-3.53, 10.6, 17.46], [-1.77, 12.36, 18.21], [-3.53, 10.6, 20.04], [-5.29, 5.3, 20.9], [-3.54, 10.59, 21.5], [-5.29, 5.31, 23.44], [-3.53, 10.63, 23.91], [-2.21, 11.23, 26.19], [-3.54, 10.59, 6.73], [-5.3, 8.82, 7.53], [-3.53, 10.59, 8.24], [-5.31, 8.83, 10.08], [3.53, 7.06, 10.83], [-5.3, 8.83, 11.57], [0.0, 0.0, 13.4], [-5.3, 8.83, 14.14], [0.0, 0.0, 14.89], [-5.3, 8.83, 16.72], [0.0, 0.0, 17.46], [-5.3, 8.83, 18.21], [0.0, 0.0, 20.04], [-5.3, 8.84, 20.89], [-7.05, 7.08, 21.5], [-5.31, 8.84, 23.58], [-7.06, 7.06, 23.9], [-4.71, 6.73, 26.25], [3.53, 7.06, 6.73], [1.76, 5.29, 7.53], [-3.53, 14.12, 8.24], [1.76, 5.3, 10.08], [-0.0, 3.53, 10.83], [1.77, 5.3, 11.57], [0.0, 3.53, 13.4], [1.77, 5.3, 14.14], [0.0, 3.53, 14.89], [1.77, 5.3, 16.72], [0.0, 3.53, 17.46], [1.77, 5.3, 18.21], [0.0, 3.53, 20.04], [1.77, 5.3, 20.9], [0.01, 3.52, 21.5], [1.76, 5.32, 23.44], [-0.01, 3.55, 23.93], [-4.93, 11.24, 26.17], [-0.0, 3.52, 6.73], [1.76, 8.82, 7.53], [-0.0, 3.53, 8.24], [1.76, 8.83, 10.08], [-0.0, 7.06, 10.83], [1.77, 8.83, 11.57], [0.0, 7.06, 13.4], [1.77, 8.83, 14.14], [0.0, 7.06, 14.89], [1.77, 8.83, 16.72], [0.0, 7.06, 17.46], [1.77, 8.83, 18.21], [0.0, 7.06, 20.04], [-1.76, 1.77, 20.91], [-0.02, 7.08, 21.49], [1.77, 8.8, 23.49], [-0.03, 7.06, 23.86], [0.74, 6.68, 26.26], [3.32, 6.64, 38.1], [-3.61, 12.15, 36.03], [-3.73, 13.71, 33.88], [-3.6, 12.14, 31.76], [-3.73, 13.7, 29.55], [-3.6, 12.11, 27.44], [-1.68, 1.93, 38.1], [1.99, 7.44, 36.03], [-1.67, 1.94, 33.88], [1.99, 7.43, 31.72], [-1.67, 1.92, 29.61], [2.03, 7.44, 27.51], [-3.15, 4.29, 38.1], [0.51, 9.8, 36.03], [-3.14, 4.29, 33.88], [0.51, 9.8, 31.75], [-3.14, 4.3, 29.57], [0.54, 9.83, 27.54], [-4.62, 6.64, 38.1], [-4.49, 5.09, 36.03], [-4.61, 6.64, 33.88], [-4.48, 5.08, 31.73], [-4.63, 6.66, 29.61], [-4.5, 5.07, 27.47], [2.14, 4.29, 38.1], [-4.78, 9.8, 36.03], [-4.91, 11.35, 33.88], [-4.78, 9.79, 31.76], [-4.91, 11.34, 29.61], [-4.82, 9.76, 27.5], [0.67, 6.64, 38.1], [0.81, 5.09, 36.03], [0.68, 6.64, 33.88], [0.82, 5.08, 31.74], [0.66, 6.65, 29.61], [0.84, 5.03, 27.48], [-0.8, 8.99, 38.1], [-0.66, 7.44, 36.03], [-0.79, 9.0, 33.88], [-0.66, 7.44, 31.72], [-0.79, 8.99, 29.6], [-0.7, 7.47, 27.46], [-2.27, 11.35, 38.1], [-2.13, 9.8, 36.03], [-2.26, 11.35, 33.88], [-2.13, 9.79, 31.76], [-2.25, 11.34, 29.6], [-2.11, 9.74, 27.48], [0.97, 1.93, 38.1], [-5.96, 7.44, 36.03], [-6.09, 9.0, 33.88], [-5.97, 7.44, 31.73], [-6.08, 8.98, 29.6], [-6.07, 7.51, 27.46], [-0.5, 4.29, 38.1], [-0.37, 2.73, 36.03], [-0.49, 4.29, 33.88], [-0.37, 2.73, 31.72], [-0.48, 4.29, 29.57], [-0.46, 2.72, 27.5], [-1.98, 6.64, 38.1], [-1.84, 5.09, 36.03], [-1.96, 6.64, 33.88], [-1.84, 5.08, 31.73], [-1.98, 6.67, 29.6], [-1.82, 4.97, 27.43], [-3.45, 8.99, 38.1], [-3.31, 7.44, 36.03], [-3.44, 9.0, 33.88], [-3.32, 7.45, 31.71], [-3.43, 9.0, 29.56], [-3.31, 7.49, 27.45]], "largest_force_eV_per_A": 0.053}, "notes_on_the_results": {"warnings": ["The Fermi level has reached r²SCAN's own valence band, whose carriers hold it back, so the barriers are less sure. The edges are read just behind the relaxed atoms.", "The joined cell has rearranged, moving an atom of O in SrO₂ by 2.8 Å, and another search could end elsewhere.", "The crystals have begun to react or mix, and the values include that. These atoms have lost at least half of their shortest bonds to their own crystal, and are bonded to the other: 6 O of SrO₂ (from O to Ru)."]}, "run_times": ["structure search with the learned potential PET-MAD and D3 (180 atoms): 464 s on 16 vCPUs (AMD EPYC).", "r²SCAN+rVV10 potentials and edges of a bulk crystal in our DFT code (3 atoms): 7 s on 16 vCPUs (Intel Xeon).", "HSE06 band edges of a bulk crystal in our DFT code (3 atoms): 8 s on 16 vCPUs (Intel Xeon).", "r²SCAN+rVV10 relaxation of a slab in our DFT code, 3 runs (72 to 180 atoms): 60 to 544 s each on 16 vCPUs (AMD EPYC, Intel Xeon).", "r²SCAN+rVV10 single point of a slab in our DFT code (180 atoms): 310 s on 60 vCPUs (Intel Xeon).", "r²SCAN+rVV10 single point of a slab in our DFT code, 2 runs (72 to 108 atoms): 189 to 266 s each on 16 vCPUs (Intel Xeon)."]}